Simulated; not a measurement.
{"formula": "Rb2CuVTe4", "space_group": "Fddd", "property": "orbital make-up of the electronic states", "method": {"name": "r²SCAN+rVV10, with Löwdin's projections of the states", "program": "our DFT code", "known_error": "In our tests on 61 crystals, our DFT code and VASP agreed within 0.05 eV on a centre and 1 point on a share nine times in ten, but another choice of orbitals often changes a share by 10 to 60% of itself, and typically moves a centre by 0.1 eV, or by 0.3 for an early metal's d and 0.7 for a metal's p."}, "notes": ["Our DFT code projects the states on free atoms' orbitals, made orthogonal by Löwdin's method, and our own script averages over energy, so counts and shares are approximate.", "A shell's centre is the mean energy of the middle 80% of its filled states, over all its element's atoms, and its marks are the means around their 10% and 90% points. Its count includes its share of the bonds, so a formally empty shell has one too.", "Energies are from the valence-band top, and states are counted down to −12 eV, or −17 for Rb 4p, V 3d, Te 5s and Te 5p. A shell may have gaps between its marks, so its centre is a mean and needn't be a level. Weight in a distant band can pull a mark far out, and the centre too.", "The shares of the highest filled and the lowest empty state are means over any states that are degenerate with them. Those within 0.3 eV can differ, since a flatter band nearby can outweigh that state.", "The rest of the states lies in shells that aren't named, such as most elements' outer s, or in no orbital, as between the atoms. Most metals' empty p shells aren't projected on, so their neighbours' counts and shares take in part of that weight.", "These states are calculated without spin–orbit coupling, which would split Rb 4p and Te 5p.", "The remaining notes are on the crystal's structure and ground state.", "r²SCAN+rVV10 puts Cu's and Ag's filled d levels too high, so such a compound's gap is typically 0.6 to 1.1 eV too narrow, and can close."], "structure": {"origin_choice": 2, "cell": {"a": 6.007, "b": 14.348, "c": 25.562}, "sites": [["Rb", "16g", 0.125, 0.125, 0.4435], ["Cu", "8a", 0.125, 0.125, 0.125], ["V", "8b", 0.125, 0.125, 0.625], ["Te", "32h", 0.1155, 0.2747, 0.9323]], "relaxed_in": "r²SCAN+rVV10", "starting_structure": "a guess, made by putting other elements into another crystal's structure, and relaxing or resizing it with learned potentials"}, "values": {"filled_shells": {"Rb 4p": {"electrons_per_atom": 6.0, "centre_eV": -11.25, "lower_mark_eV": -11.5, "upper_mark_eV": -10.8}, "Cu 3d": {"electrons_per_atom": 9.8, "centre_eV": -2.43, "lower_mark_eV": -3.2, "upper_mark_eV": -1.0}, "V 3d": {"electrons_per_atom": 3.9, "centre_eV": -1.89, "lower_mark_eV": -4.0, "upper_mark_eV": -1.0}, "Te 5s": {"electrons_per_atom": 1.8, "centre_eV": -10.6, "lower_mark_eV": -11.5, "upper_mark_eV": -8.8}, "Te 5p": {"electrons_per_atom": 4.7, "centre_eV": -2.1, "lower_mark_eV": -3.7, "upper_mark_eV": -0.4}}, "shares_within_0.3_eV_of_the_valence_band_top_percent": {"Te 5p": 81, "Cu 3d": 12, "V 3d": 3, "the rest": 3}, "shares_within_0.3_eV_of_the_conduction_band_bottom_percent": {"V 3d": 72, "Te 5p": 20, "Cu 3d": 2, "Te 5s": 1, "the rest": 5}, "shares_of_the_highest_filled_state_percent": {"Te 5p": 79, "Cu 3d": 15, "V 3d": 4, "Te 5s": 1, "the rest": 2}, "shares_of_the_lowest_empty_state_percent": {"V 3d": 77, "Te 5p": 16, "Cu 3d": 1, "the rest": 6}}, "ground_state": {"method": "r²SCAN+rVV10", "program": "our DFT code", "energy_above_hull_meV_per_atom": 9, "magnetic_order": "none"}, "notes_on_the_results": {"notes": ["The highest energy at which Rb 4p holds most of the states is −10.91 eV, with no empty range between that and the next filled states."]}, "run_times": {"this_property": ["Our DFT code, r²SCAN+rVV10 single point with density of states (16 atoms, 6×6×6 k-mesh, 10×10×10 k-mesh for the density of states): 2.3 min on 16 vCPUs (Intel Xeon)."]}}